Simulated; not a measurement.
{"material": "P6₃/mmc Tb(0001) on P4₂/mnm MgF₂(100)", "family": "metals on semiconductors and insulators", "design": {"substrate": "MgF2", "film": "Tb", "fit": 1}, "method": "One abrupt interface between two stoichiometric slabs in vacuum, at 0 K, with the film strained to the substrate. Indices are on the axes of each space group's standard setting. Each crystal was relaxed beforehand in r²SCAN+rVV10 in VASP. The learned potential PET-MAD ranked its faces and endings, and with D3 chose the arrangement, and but for magnetic metals and some other magnets set the film's thinning and inner displacements and each slab's far face, which DFT holds as they are. r²SCAN+rVV10 in our DFT code (PAW, 480 eV, dipole correction) relaxed up to 6 Å on each side of the interface, and the same atoms of each slab alone, for up to three pairs of endings. The values are those of the pair with the highest work of separation less the cost of its two cuts, which is the potential's less what the bare slabs gain in DFT. Band edges are those of the unstrained bulk crystals in HSE06, plus any spin–orbit shift from r²SCAN in VASP, lined up by the atoms' potentials in each slab's middle, and followed to the interface along any field there.", "check_against_measurements": {"summary": "The barriers were compared with published measurements on 249 pairs, whatever face was measured and with a pair's two barriers related by its measured gap, and were 0.45 eV off for electrons and 0.53 for holes (root mean square), with the largest misses on wide gaps. Their differences between two substrates under one metal beat predicting none, though for electrons only narrowly without the gaps of over 5 eV, but those between two metals on one substrate didn't: they were 0.44 eV off against 0.38, though 70% of those measured at 0.2 eV or more had the right sign. The works were compared with those of 62 pairs, mostly from liquid drops on ceramics or glass and then raised by 28% (the median by which the solid metals' calculated surface energies exceed their liquids' measured surface tensions), and were 0.76 J/m² too high on average, most of all on nitrides, SiC and diamond, and their differences were worse than predicting none (1.04 against 0.54 J/m²). The dipole is unchecked. Where two metals' barriers were calculated to differ by 0.65 eV or more, the measured difference was typically a third of that, so a ranking of metals is the calculation's, and may not hold in real contacts. The 25 electron barriers that were calculated at 0.6 eV or less, with 1.5 eV or more for holes, were 0.5 eV too low on average. About a fifth of the library was added after this comparison: most of its magnets, ordered alloys and semimetals, every crystal of over 24 atoms, and those with Pr, Nd or a noble gas. Eleven electron barriers with those metals, seven of them Cr's, were then 0.77 eV off, or 0.43 without Cr on BN, which was 2.2 eV too low. Three more were stopped unfinished.", "properties": {"electron barrier": {"bar": "missed, with an error in a change of substrate of 0.63 eV, against a bar of 0.40 and 1.31 for predicting no change", "least_change_taken_as_resolved": "0.65 eV"}, "hole barrier": {"bar": "missed, with an error in a change of substrate of 0.80 eV, against a bar of 0.40 and 1.71 for predicting no change", "least_change_taken_as_resolved": "0.8 eV"}}, "failed": {"a barrier's change between two metals on one substrate": "an error of 0.44 eV, against a bar of 0.40 and 0.38 for predicting no change", "work of separation": "an error in a change of 1.04 J/m², against a bar of 0.45 and 0.54 for predicting no change"}}, "known_limit": "Against measurements of liquid metals on crystals with a gap, this method's works of separation did worse than predicting no change. They are those of ideal, clean faces, and can be many times the measured ones, above all on diamond, SiC and nitrides. Where our DFT code holds a lanthanide's 4f shell in the core, it uses pslibrary's PAW files with an added f projector. That projector was set by agreement with VASP, so a repeat in VASP isn't wholly independent.", "warnings": ["The 4f electrons of Tb are held in the core, as for a trivalent atom, by pslibrary's PAW files with an added f projector that was set by agreement with VASP.", "Nothing tests whether the two crystals would react, or whether this interface could be grown. Other faces, endings or oxygen contents can give very different values."], "substrate": {"formula": "MgF2", "space_group": "P4_2/mnm", "lattice_lengths_A": [4.586, 4.586, 3.027], "face": "(100)", "cells_in_the_ending": 1, "outer_planes_before_relaxing": "F, Mg at 0.9 Å, F at 1.8 Å, F at 2.3 Å", "hse06_gap_eV": 9.63, "r2scan_rvv10_gap_without_spin_orbit_coupling_eV": 8.14, "spin_orbit_coupling_included": false, "bare_ionisation_energy_eV": 11.62, "bare_electron_affinity_eV": 1.99}, "film": {"formula": "Tb", "space_group": "P6_3/mmc", "lattice_lengths_A": [3.636, 3.636, 5.632], "face": "(0001)", "cells_in_the_ending": 1, "outer_planes_before_relaxing": "Tb, Tb at 2.8 Å", "note": "The lattice lengths are the unstrained crystal's, and the bare levels the strained film's.", "bare_work_function_eV": 3.39}, "fit": "5 cells of Tb(0001) on 4 of MgF₂(100), with [1-100] along [001], in 55.5 Å² and 121 atoms; the film is strained by +0.9% and −3.9% in the plane and +1.2% along its normal", "values": {"electron_barrier_eV": 1.97, "hole_barrier_eV": 7.66, "work_of_separation_J_per_m2": 0.95, "shortest_distance_across_A": 2.25, "interface_dipole_eV": -0.57}, "standard_errors": {}, "definitions": {"electron_barrier_eV": "The substrate's conduction edge less the Fermi level.", "hole_barrier_eV": "The Fermi level less the substrate's valence edge.", "work_of_separation_J_per_m2": "The energy to part the interface into two relaxed slabs, with the film still strained.", "shortest_distance_across_A": "The shortest distance between an atom of the substrate and one of the film.", "interface_dipole_eV": "How far joining raises the film's levels against the substrate's, from where a common vacuum level puts them."}, "search": ["the learned potential PET-MAD, with D3's dispersion, relaxed 32 placings, and has a work of separation of 0.91 J/m² for this one", "MgF₂ ends, before relaxing and in one cell of its face, in F, Mg at 0.9 Å, F at 1.8 Å, F at 2.3 Å", "Tb ends, before relaxing and in one cell of its face, in Tb, Tb at 2.8 Å", "the potential has no spin, and was given Y in place of Tb"], "other_endings": [], "bonding": "shortest distance across 2.25 Å (Tb–F, the film's atom first); contacts within 1.17 times their covalent radii and 0.7 Å of both atoms' shortest: Tb–F 7.2 per nm² at 2.25–2.39 Å, Tb–Mg 1.8 per nm² at 3.92 Å", "structure": {"cell_A": [[-6.053, 0.0, 0.0], [-3.027, -9.173, 0.0], [0.0, 0.0, 44.8]], "symbols": "F Mg F F Mg F F Mg F F Mg F F Mg F F Mg F F Mg F F Mg F F Mg F F Mg F F Mg F F Mg F F Mg F F Mg F F Mg F F Mg F F Mg F F Mg F F Mg F F Mg F F Mg F F Mg F F Mg F F Mg F F Mg F F Mg F F Mg F F Mg F F Mg F F Mg F F Mg F F Mg F Tb Tb Tb Tb Tb Tb Tb Tb Tb Tb Tb Tb Tb Tb Tb Tb Tb Tb Tb Tb Tb Tb Tb Tb Tb", "substrate_atoms": 96, "positions_from_the_learned_potential_A": [[-6.05, -2.95, 6.62], [-4.54, -2.35, 7.61], [-6.05, -1.28, 8.45], [-4.54, -3.63, 9.07], [-6.05, -4.58, 9.94], [-4.54, -0.93, 10.83], [-6.05, -3.21, 11.35], [-4.54, -2.29, 12.25], [-6.05, -1.39, 13.16], [-4.54, -3.68, 13.64], [-6.05, -4.59, 14.55], [-4.54, -0.9, 15.45], [-6.05, -3.2, 15.94], [-4.54, -2.29, 16.84], [-6.05, -1.39, 17.75], [-4.54, -3.68, 18.23], [-6.05, -4.59, 19.13], [-4.54, -0.91, 20.06], [-6.05, -3.25, 20.6], [-4.54, -2.27, 21.45], [-6.1, -1.34, 22.31], [-4.53, -3.62, 22.93], [-6.04, -4.57, 23.76], [-4.55, -1.27, 24.36], [-3.03, -2.95, 6.62], [-1.51, -2.35, 7.61], [-3.03, -1.28, 8.45], [-1.51, -3.63, 9.07], [-3.03, -4.58, 9.94], [-1.51, -0.93, 10.83], [-3.03, -3.21, 11.35], [-1.51, -2.29, 12.25], [-3.03, -1.39, 13.16], [-1.51, -3.68, 13.64], [-3.03, -4.59, 14.55], [-1.51, -0.9, 15.45], [-3.03, -3.2, 15.94], [-1.51, -2.29, 16.84], [-3.03, -1.39, 17.75], [-1.51, -3.68, 18.23], [-3.03, -4.59, 19.13], [-1.51, -0.92, 20.03], [-3.03, -3.25, 20.6], [-1.52, -2.29, 21.41], [-2.99, -1.34, 22.32], [-1.51, -3.58, 23.01], [-3.02, -4.57, 23.77], [-1.51, -0.82, 24.76], [-6.05, -7.53, 6.62], [-4.54, -6.94, 7.61], [-6.05, -5.86, 8.45], [-4.54, -8.22, 9.07], [-6.05, -9.17, 9.94], [-4.54, -5.51, 10.83], [-6.05, -7.8, 11.35], [-4.54, -6.88, 12.25], [-6.05, -5.97, 13.16], [-4.54, -8.27, 13.64], [-3.03, 0.0, 14.55], [-4.54, -5.49, 15.45], [-6.05, -7.78, 15.94], [-4.54, -6.88, 16.84], [-6.05, -5.97, 17.75], [-4.54, -8.27, 18.23], [-3.03, 0.0, 19.13], [-4.54, -5.5, 20.07], [-6.04, -7.83, 20.59], [-4.54, -6.88, 21.45], [-6.07, -5.95, 22.36], [-4.54, -8.18, 23.0], [-3.07, -0.01, 23.79], [-4.53, -5.53, 24.63], [-3.03, -7.53, 6.62], [-7.57, -6.94, 7.61], [-3.03, -5.86, 8.45], [-7.57, -8.22, 9.07], [-3.03, -9.17, 9.94], [-7.57, -5.51, 10.83], [-3.03, -7.8, 11.35], [-7.57, -6.88, 12.25], [-3.03, -5.97, 13.16], [-7.57, -8.27, 13.64], [0.0, 0.0, 14.55], [-7.57, -5.49, 15.45], [-3.03, -7.78, 15.94], [-7.57, -6.88, 16.84], [-3.03, -5.97, 17.75], [-7.57, -8.27, 18.23], [0.0, 0.0, 19.13], [-7.57, -5.5, 20.06], [-3.04, -7.82, 20.59], [-7.57, -6.88, 21.42], [-3.01, -5.94, 22.36], [-7.57, -8.23, 22.9], [-6.03, -0.01, 23.77], [-7.55, -5.6, 24.68], [-4.53, -5.24, 38.18], [-5.47, -3.39, 35.41], [-4.51, -5.22, 32.52], [-5.47, -3.34, 29.65], [-4.54, -5.18, 26.85], [-7.55, -7.07, 38.18], [-2.44, -5.23, 35.41], [-7.54, -7.06, 32.52], [-2.42, -5.29, 29.61], [-7.6, -7.04, 26.56], [-4.53, -1.57, 38.18], [-8.49, -8.89, 35.41], [-4.51, -1.55, 32.52], [-8.49, -8.9, 29.56], [-4.55, -1.57, 26.56], [-4.53, -8.91, 38.18], [-5.47, -7.06, 35.41], [-4.51, -8.89, 32.52], [-5.5, -7.03, 29.61], [-4.59, -8.93, 26.85], [-1.5, -3.4, 38.18], [-2.44, -1.56, 35.41], [-1.49, -3.39, 32.52], [-2.47, -1.57, 29.61], [-1.53, -3.41, 27.01]], "relaxed_positions_A": [[-6.05, -2.95, 6.62], [-4.54, -2.35, 7.61], [-6.05, -1.28, 8.45], [-4.54, -3.63, 9.07], [-6.05, -4.58, 9.94], [-4.54, -0.93, 10.83], [-6.05, -3.21, 11.35], [-4.54, -2.29, 12.25], [-6.05, -1.39, 13.16], [-4.54, -3.68, 13.64], [-6.05, -4.59, 14.55], [-4.54, -0.9, 15.45], [-6.05, -3.2, 15.94], [-4.54, -2.29, 16.84], [-6.05, -1.39, 17.75], [-4.54, -3.68, 18.23], [-6.05, -4.59, 19.13], [-4.54, -0.92, 20.05], [-6.04, -3.23, 20.56], [-4.53, -2.3, 21.48], [-6.09, -1.36, 22.29], [-4.54, -3.64, 22.94], [-6.07, -4.62, 23.83], [-4.6, -1.06, 24.45], [-3.03, -2.95, 6.62], [-1.51, -2.35, 7.61], [-3.03, -1.28, 8.45], [-1.51, -3.63, 9.07], [-3.03, -4.58, 9.94], [-1.51, -0.93, 10.83], [-3.03, -3.21, 11.35], [-1.51, -2.29, 12.25], [-3.03, -1.39, 13.16], [-1.51, -3.68, 13.64], [-3.03, -4.59, 14.55], [-1.51, -0.9, 15.45], [-3.03, -3.2, 15.94], [-1.51, -2.29, 16.84], [-3.03, -1.39, 17.75], [-1.51, -3.68, 18.23], [-3.03, -4.59, 19.13], [-1.52, -0.93, 20.03], [-3.04, -3.23, 20.57], [-1.52, -2.32, 21.44], [-2.98, -1.35, 22.36], [-1.5, -3.66, 22.92], [-3.01, -4.6, 23.81], [-1.42, -0.61, 24.85], [-6.05, -7.53, 6.62], [-4.54, -6.94, 7.61], [-6.05, -5.86, 8.45], [-4.54, -8.22, 9.07], [-6.05, -9.17, 9.94], [-4.54, -5.51, 10.83], [-6.05, -7.8, 11.35], [-4.54, -6.88, 12.25], [-6.05, -5.97, 13.16], [-4.54, -8.27, 13.64], [-3.03, 0.0, 14.55], [-4.54, -5.49, 15.45], [-6.05, -7.78, 15.94], [-4.54, -6.88, 16.84], [-6.05, -5.97, 17.75], [-4.54, -8.27, 18.23], [-3.03, 0.0, 19.13], [-4.54, -5.51, 20.01], [-6.06, -7.8, 20.56], [-4.54, -6.85, 21.44], [-6.04, -5.91, 22.31], [-4.55, -8.2, 22.89], [-3.04, 0.03, 23.8], [-4.51, -5.58, 24.65], [-3.03, -7.53, 6.62], [-7.57, -6.94, 7.61], [-3.03, -5.86, 8.45], [-7.57, -8.22, 9.07], [-3.03, -9.17, 9.94], [-7.57, -5.51, 10.83], [-3.03, -7.8, 11.35], [-7.57, -6.88, 12.25], [-3.03, -5.97, 13.16], [-7.57, -8.27, 13.64], [0.0, 0.0, 14.55], [-7.57, -5.49, 15.45], [-3.03, -7.78, 15.94], [-7.57, -6.88, 16.84], [-3.03, -5.97, 17.75], [-7.57, -8.27, 18.23], [0.0, 0.0, 19.13], [-7.57, -5.5, 20.03], [-3.02, -7.81, 20.57], [-7.57, -6.84, 21.46], [-3.05, -5.9, 22.3], [-7.57, -8.21, 22.89], [-6.05, -0.02, 23.66], [-7.59, -5.85, 24.44], [-4.55, -5.09, 38.18], [-5.49, -3.25, 35.42], [-4.54, -5.08, 32.52], [-5.45, -3.19, 29.75], [-4.54, -5.08, 26.89], [-7.58, -6.93, 38.18], [-2.46, -5.08, 35.42], [-7.56, -6.91, 32.52], [-2.45, -5.11, 29.76], [-7.54, -6.67, 26.57], [-4.55, -1.42, 38.18], [-8.52, -8.75, 35.42], [-4.54, -1.41, 32.52], [-8.51, -8.72, 29.54], [-4.53, -1.53, 26.65], [-4.55, -8.76, 38.18], [-5.49, -6.92, 35.42], [-4.54, -8.75, 32.52], [-5.54, -6.87, 29.72], [-4.73, -8.71, 26.97], [-1.52, -3.26, 38.18], [-2.46, -1.41, 35.42], [-1.51, -3.24, 32.52], [-2.52, -1.37, 29.72], [-1.52, -3.2, 27.16]], "largest_force_eV_per_A": 0.071}, "run_times": ["structure search with the learned potential PET-MAD and D3 (121 atoms): 189 s on 16 vCPUs (AMD EPYC).", "r²SCAN+rVV10 potentials and edges of a bulk crystal in our DFT code (6 atoms): 3 s on 16 vCPUs (AMD EPYC).", "HSE06 band edges of a bulk crystal in our DFT code (6 atoms): 5 s on 16 vCPUs (Intel Xeon).", "r²SCAN+rVV10 relaxation of a slab in our DFT code, 3 runs (25 to 121 atoms): 30 to 1,105 s each on 16 vCPUs (AMD EPYC, Intel Xeon).", "r²SCAN+rVV10 single point of a slab in our DFT code, 3 runs (25 to 121 atoms): 36 to 437 s each on 16 vCPUs (AMD EPYC)."]}